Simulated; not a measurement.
{"material": "Fm-3m NdSb(100) on I4/mmm Ba₂ZrO₄(001)", "family": "metals on semiconductors and insulators", "design": {"substrate": "Ba2ZrO4", "film": "NdSb", "fit": 1}, "method": "One abrupt interface between two stoichiometric slabs in vacuum, at 0 K, with the film strained to the substrate. Indices are on the axes of each space group's standard setting. Each crystal was relaxed beforehand in r²SCAN+rVV10 in VASP. The learned potential PET-MAD ranked its faces and endings, and with D3 chose the arrangement, and but for magnetic metals and some other magnets set the film's thinning and inner displacements and each slab's far face, which DFT holds as they are. r²SCAN+rVV10 in our DFT code (PAW, 480 eV, dipole correction) relaxed up to 6 Å on each side of the interface, and the same atoms of each slab alone, for up to three pairs of endings. The values are those of the pair with the highest work of separation less the cost of its two cuts, which is the potential's less what the bare slabs gain in DFT. Band edges are those of the unstrained bulk crystals in HSE06, plus any spin–orbit shift from r²SCAN in VASP, lined up by the atoms' potentials in each slab's middle, and followed to the interface along any field there.", "check_against_measurements": {"summary": "The barriers were compared with published measurements on 249 pairs, whatever face was measured and with a pair's two barriers related by its measured gap, and were 0.45 eV off for electrons and 0.53 for holes (root mean square), with the largest misses on wide gaps. Their differences between two substrates under one metal beat predicting none, though for electrons only narrowly without the gaps of over 5 eV, but those between two metals on one substrate didn't: they were 0.44 eV off against 0.38, though 70% of those measured at 0.2 eV or more had the right sign. The works were compared with those of 62 pairs, mostly from liquid drops on ceramics or glass and then raised by 28% (the median by which the solid metals' calculated surface energies exceed their liquids' measured surface tensions), and were 0.76 J/m² too high on average, most of all on nitrides, SiC and diamond, and their differences were worse than predicting none (1.04 against 0.54 J/m²). The dipole is unchecked. Where two metals' barriers were calculated to differ by 0.65 eV or more, the measured difference was typically a third of that, so a ranking of metals is the calculation's, and may not hold in real contacts. The 25 electron barriers that were calculated at 0.6 eV or less, with 1.5 eV or more for holes, were 0.5 eV too low on average. About a fifth of the library was added after this comparison: most of its magnets, ordered alloys and semimetals, every crystal of over 24 atoms, and those with Pr, Nd or a noble gas. Eleven electron barriers with those metals, seven of them Cr's, were then 0.77 eV off, or 0.43 without Cr on BN, which was 2.2 eV too low. Three more were stopped unfinished.", "properties": {"electron barrier": {"bar": "missed, with an error in a change of substrate of 0.63 eV, against a bar of 0.40 and 1.31 for predicting no change", "least_change_taken_as_resolved": "0.65 eV"}, "hole barrier": {"bar": "missed, with an error in a change of substrate of 0.80 eV, against a bar of 0.40 and 1.71 for predicting no change", "least_change_taken_as_resolved": "0.8 eV"}}, "failed": {"a barrier's change between two metals on one substrate": "an error of 0.44 eV, against a bar of 0.40 and 0.38 for predicting no change", "work of separation": "an error in a change of 1.04 J/m², against a bar of 0.45 and 0.54 for predicting no change"}}, "known_limit": "Against measurements of liquid metals on crystals with a gap, this method's works of separation did worse than predicting no change. They are those of ideal, clean faces, and can be many times the measured ones, above all on diamond, SiC and nitrides. Our DFT code often warns that a k-mesh, which is shifted off Γ, lacks the crystal's symmetry. For 107 bulk crystals with that warning, the HSE06 gaps were within 0.1 eV of VASP's. Its effect on the slabs is untested.", "warnings": ["The 4f electrons of Nd are held in the core, as for a trivalent atom, by pslibrary's PAW files with an added f projector that was set by agreement with VASP.", "Nothing tests how far the two crystals would react in time, or whether this interface could be grown. Other faces, endings or oxygen contents can give very different values."], "caution": "Some of these results are doubtful; see the notes after them.", "substrate": {"formula": "Ba2ZrO4", "space_group": "I4/mmm", "lattice_lengths_A": [4.182, 4.182, 13.431], "face": "(001)", "cells_in_the_ending": 1, "outer_planes_before_relaxing": "BaO, ZrO₂ at 2.1 Å", "on_the_relaxed_bare_face": "each element's outermost atom lies at a depth of 0.0 Å for O, 0.1 Å for Ba and 2.1 Å for Zr", "hse06_gap_eV": 4.61, "r2scan_rvv10_gap_without_spin_orbit_coupling_eV": 3.61, "spin_orbit_coupling_included": true, "bare_ionisation_energy_eV": 4.77, "bare_electron_affinity_eV": 0.16}, "film": {"formula": "NdSb", "space_group": "Fm-3m", "lattice_lengths_A": [6.386, 6.386, 6.386], "face": "(100)", "cells_in_the_ending": 1, "outer_planes_before_relaxing": "NdSb, NdSb at 3.2 Å", "on_the_relaxed_bare_face": "each element's outermost atom lies at a depth of 0.0 Å for Sb and 0.2 Å for Nd", "note": "The lattice lengths are the unstrained crystal's, and the bare levels the strained film's.", "bare_work_function_eV": 4.01}, "fit": "4 cells of NdSb(100) on 5 of Ba₂ZrO₄(001), with [01-1] along [2-10], in 87.4 Å² and 137 atoms; the film is strained by +3.5% and +3.5% in the plane and −0.8% along its normal", "values": {"electron_barrier_eV": 1.1, "hole_barrier_eV": 3.51, "work_of_separation_J_per_m2": 0.61, "shortest_distance_across_A": 2.17, "interface_dipole_eV": 2.75}, "standard_errors": {}, "definitions": {"electron_barrier_eV": "The substrate's conduction edge less the Fermi level.", "hole_barrier_eV": "The Fermi level less the substrate's valence edge.", "work_of_separation_J_per_m2": "The energy to part the interface into two relaxed slabs, with the film still strained.", "shortest_distance_across_A": "The shortest distance between an atom of the substrate and one of the film.", "interface_dipole_eV": "How far joining raises the film's levels against the substrate's, from where a common vacuum level puts them."}, "search": ["the learned potential PET-MAD, with D3's dispersion, relaxed 32 placings, and has a work of separation of 0.61 J/m² for this one", "Ba₂ZrO₄ ends, before relaxing and in one cell of its face, in BaO, ZrO₂ at 2.1 Å", "NdSb ends, before relaxing and in one cell of its face, in NdSb, NdSb at 3.2 Å", "the potential has no spin, and was given La in place of Nd"], "other_endings": [], "bonding": "shortest distance across 2.17 Å (Nd–O, the film's atom first); contacts within 1.17 times their covalent radii and 0.7 Å of both atoms' shortest: Nd–O 2.3 per nm² at 2.17–2.33 Å, Sb–Ba 5.7 per nm² at 3.47–4.04 Å, Nd–Ba 2.3 per nm² at 3.74–3.92 Å", "structure": {"cell_A": [[4.182, 8.363, 0.0], [-8.363, 4.182, 0.0], [0.0, 0.0, 44.8]], "symbols": "O Ba Zr O O Ba O O Ba Zr O O Ba O O Ba Zr O O Ba O O Ba Zr O O Ba O O Ba Zr O O Ba O O Ba Zr O O Ba O O Ba Zr O O Ba O O Ba Zr O O Ba O O Ba Zr O O Ba O O Ba Zr O O Ba O O Ba Zr O O Ba O O Ba Zr O O Ba O O Ba Zr O O Ba O O Ba Zr O O Ba O O Ba Zr O O Ba O Nd Sb Nd Sb Nd Sb Nd Sb Nd Sb Nd Sb Nd Sb Nd Sb Nd Sb Nd Sb Nd Sb Nd Sb Nd Sb Nd Sb Nd Sb Nd Sb", "substrate_atoms": 105, "positions_from_the_learned_potential_A": [[-4.19, 4.19, 7.0], [-2.09, 6.28, 7.12], [-4.18, 4.18, 9.06], [-2.1, 4.18, 9.07], [-4.19, 6.27, 9.07], [-2.09, 6.27, 11.07], [-4.19, 4.19, 11.21], [-2.09, 6.27, 13.68], [-4.18, 4.18, 13.81], [-2.09, 6.27, 15.8], [-4.18, 6.27, 15.8], [-2.09, 4.18, 15.8], [-4.18, 4.18, 17.78], [-2.09, 6.27, 17.91], [-4.21, 4.11, 20.37], [-2.08, 6.24, 20.54], [-4.19, 4.2, 22.57], [-2.04, 4.15, 22.56], [-4.19, 6.28, 22.22], [-1.99, 6.25, 24.62], [-4.06, 4.49, 24.53], [-4.19, 8.37, 7.0], [-2.09, 10.46, 7.12], [-4.18, 8.37, 9.06], [-2.1, 8.36, 9.07], [-4.19, 10.46, 9.07], [-2.09, 10.45, 11.07], [-4.19, 8.37, 11.21], [-2.09, 10.45, 13.68], [-4.18, 8.36, 13.81], [-2.09, 10.45, 15.8], [-4.18, 10.45, 15.8], [-2.09, 8.36, 15.8], [-4.18, 8.36, 17.78], [-2.09, 10.45, 17.91], [-4.34, 8.56, 20.36], [-2.04, 10.44, 20.5], [-4.17, 8.35, 22.49], [-2.09, 8.39, 22.24], [-4.18, 10.52, 22.78], [-2.17, 10.19, 24.6], [-3.9, 8.07, 24.46], [4.17, 8.37, 7.0], [-6.27, 6.28, 7.12], [-0.0, 0.0, 9.06], [-6.28, 4.18, 9.07], [-0.01, 2.09, 9.07], [-6.28, 6.27, 11.07], [-0.01, 0.01, 11.21], [-6.27, 6.27, 13.68], [0.0, 0.0, 13.81], [-6.27, 6.27, 15.8], [0.0, 2.09, 15.8], [-6.27, 4.18, 15.8], [0.0, 0.0, 17.78], [-6.27, 6.27, 17.91], [-8.3, 4.23, 20.47], [-6.2, 6.28, 20.49], [-0.01, 0.02, 22.42], [-6.32, 4.19, 22.74], [0.01, 2.04, 22.89], [-6.03, 6.32, 24.64], [3.01, 8.4, 25.66], [-0.01, 4.19, 7.0], [2.09, 6.28, 7.12], [-0.0, 4.18, 9.06], [2.09, 4.18, 9.07], [-0.01, 6.27, 9.07], [2.09, 6.27, 11.07], [-0.01, 4.19, 11.21], [2.09, 6.27, 13.68], [0.0, 4.18, 13.81], [2.09, 6.27, 15.8], [-0.0, 6.27, 15.8], [2.09, 4.18, 15.8], [0.0, 4.18, 17.78], [2.09, 6.27, 17.91], [0.06, 4.06, 20.54], [2.06, 6.24, 20.53], [0.03, 4.11, 22.55], [-6.27, 8.34, 22.65], [-0.01, 6.21, 22.61], [2.0, 6.31, 24.63], [0.23, 4.21, 25.18], [-0.01, 8.37, 7.0], [-2.09, 2.09, 7.12], [-0.0, 8.37, 9.06], [2.09, 8.36, 9.07], [-0.01, 10.46, 9.07], [-2.09, 2.09, 11.07], [-0.01, 8.37, 11.21], [-2.09, 2.09, 13.68], [0.0, 8.36, 13.81], [-2.09, 2.09, 15.8], [0.0, 10.45, 15.8], [2.09, 8.36, 15.8], [0.0, 8.36, 17.78], [-2.09, 2.09, 17.91], [0.12, 8.34, 20.35], [-2.2, 2.12, 20.52], [-0.01, 8.36, 22.5], [2.11, 8.36, 22.56], [-4.19, 2.11, 22.48], [-2.27, 2.11, 24.64], [-0.24, 8.5, 24.48], [-2.54, 3.05, 37.64], [-1.49, 10.37, 37.8], [-1.49, 10.37, 34.53], [-2.54, 3.05, 34.49], [-2.48, 3.05, 31.24], [-1.5, 10.37, 31.37], [-1.47, 10.35, 28.33], [-2.62, 3.1, 28.0], [-0.45, 7.23, 37.64], [-3.59, 6.19, 37.8], [-3.58, 6.18, 34.53], [-0.45, 7.23, 34.49], [-0.39, 7.19, 31.2], [-3.59, 6.21, 31.33], [-3.59, 6.22, 28.25], [-0.51, 7.24, 27.88], [-6.72, 5.14, 37.64], [2.69, 8.28, 37.8], [2.69, 8.27, 34.53], [-6.73, 5.14, 34.49], [-6.76, 5.19, 31.22], [2.69, 8.29, 31.27], [2.87, 8.3, 27.77], [-6.59, 5.12, 27.94], [-4.63, 9.32, 37.64], [0.6, 4.1, 37.8], [0.6, 4.09, 34.53], [-4.63, 9.32, 34.49], [-4.69, 9.35, 31.18], [0.59, 4.1, 31.21], [0.41, 4.14, 27.45], [-4.6, 9.3, 27.83]], "relaxed_positions_A": [[-4.19, 4.19, 7.0], [-2.09, 6.28, 7.12], [-4.18, 4.18, 9.06], [-2.1, 4.18, 9.07], [-4.19, 6.27, 9.07], [-2.09, 6.27, 11.07], [-4.19, 4.19, 11.21], [-2.09, 6.27, 13.68], [-4.18, 4.18, 13.81], [-2.09, 6.27, 15.8], [-4.18, 6.27, 15.8], [-2.09, 4.18, 15.8], [-4.18, 4.18, 17.78], [-2.09, 6.27, 17.91], [-4.19, 4.14, 20.36], [-2.08, 6.22, 20.56], [-4.2, 4.2, 22.57], [-2.05, 4.16, 22.57], [-4.2, 6.28, 22.25], [-2.02, 6.25, 24.62], [-4.1, 4.47, 24.52], [-4.19, 8.37, 7.0], [-2.09, 10.46, 7.12], [-4.18, 8.37, 9.06], [-2.1, 8.36, 9.07], [-4.19, 10.46, 9.07], [-2.09, 10.45, 11.07], [-4.19, 8.37, 11.21], [-2.09, 10.45, 13.68], [-4.18, 8.36, 13.81], [-2.09, 10.45, 15.8], [-4.18, 10.45, 15.8], [-2.09, 8.36, 15.8], [-4.18, 8.36, 17.78], [-2.09, 10.45, 17.91], [-4.33, 8.54, 20.34], [-2.05, 10.45, 20.53], [-4.17, 8.35, 22.48], [-2.1, 8.39, 22.25], [-4.18, 10.51, 22.72], [-2.18, 10.2, 24.62], [-3.93, 8.11, 24.45], [4.17, 8.37, 7.0], [-6.27, 6.28, 7.12], [-0.0, 0.0, 9.06], [-6.28, 4.18, 9.07], [-0.01, 2.09, 9.07], [-6.28, 6.27, 11.07], [-0.01, 0.01, 11.21], [-6.27, 6.27, 13.68], [0.0, 0.0, 13.81], [-6.27, 6.27, 15.8], [0.0, 2.09, 15.8], [-6.27, 4.18, 15.8], [0.0, 0.0, 17.78], [-6.27, 6.27, 17.91], [-8.32, 4.23, 20.44], [-6.22, 6.3, 20.53], [-0.02, 0.01, 22.41], [-6.33, 4.18, 22.69], [-0.0, 2.04, 22.83], [-6.05, 6.32, 24.62], [3.12, 8.38, 25.57], [-0.01, 4.19, 7.0], [2.09, 6.28, 7.12], [-0.0, 4.18, 9.06], [2.09, 4.18, 9.07], [-0.01, 6.27, 9.07], [2.09, 6.27, 11.07], [-0.01, 4.19, 11.21], [2.09, 6.27, 13.68], [0.0, 4.18, 13.81], [2.09, 6.27, 15.8], [0.0, 6.27, 15.8], [2.09, 4.18, 15.8], [0.0, 4.18, 17.78], [2.09, 6.27, 17.91], [0.04, 4.08, 20.54], [2.04, 6.23, 20.55], [0.02, 4.13, 22.59], [-6.28, 8.35, 22.6], [-0.02, 6.22, 22.6], [2.02, 6.31, 24.63], [0.23, 4.2, 25.1], [-0.01, 8.37, 7.0], [-2.09, 2.09, 7.12], [-0.0, 8.37, 9.06], [2.09, 8.36, 9.07], [-0.01, 10.46, 9.07], [-2.09, 2.09, 11.07], [-0.01, 8.37, 11.21], [-2.09, 2.09, 13.68], [0.0, 8.36, 13.81], [-2.09, 2.09, 15.8], [0.0, 10.45, 15.8], [2.09, 8.36, 15.8], [0.0, 8.36, 17.78], [-2.09, 2.09, 17.91], [0.09, 8.34, 20.33], [-2.18, 2.13, 20.55], [-0.02, 8.36, 22.5], [2.1, 8.35, 22.52], [-4.2, 2.11, 22.46], [-2.26, 2.07, 24.64], [-0.23, 8.5, 24.46], [-2.48, 3.07, 37.43], [-1.44, 10.39, 37.59], [-1.43, 10.39, 34.31], [-2.49, 3.07, 34.28], [-2.41, 3.05, 31.12], [-1.43, 10.38, 31.23], [-1.41, 10.36, 28.28], [-2.58, 3.11, 27.93], [-0.39, 7.25, 37.43], [-3.53, 6.21, 37.59], [-3.52, 6.2, 34.31], [-0.4, 7.25, 34.28], [-0.33, 7.2, 31.09], [-3.53, 6.22, 31.21], [-3.56, 6.24, 28.22], [-0.45, 7.26, 27.83], [-6.66, 5.16, 37.43], [2.74, 8.3, 37.59], [2.75, 8.3, 34.31], [-6.67, 5.16, 34.28], [-6.72, 5.2, 31.11], [2.75, 8.3, 31.12], [2.96, 8.3, 27.73], [-6.54, 5.14, 27.9], [-4.57, 9.34, 37.43], [0.65, 4.12, 37.59], [0.66, 4.11, 34.31], [-4.58, 9.34, 34.28], [-4.65, 9.37, 31.08], [0.65, 4.11, 31.04], [0.41, 4.16, 27.42], [-4.52, 9.32, 27.8]], "largest_force_eV_per_A": 0.038}, "notes_on_the_results": {"warnings": ["NdSb has few states at its Fermi level, which its faces, strain or doping can therefore move, and it's calculated without spin–orbit coupling.", "The joined cell has rearranged, moving an atom of O in Ba₂ZrO₄ by 1.4 Å, and another search could end elsewhere.", "The crystals have begun to react or mix, and the values include that. These atoms have lost at least half of their shortest bonds to their own crystal, and are bonded to the other: 1 O of Ba₂ZrO₄ (from Zr to Nd)."]}, "run_times": ["structure search with the learned potential PET-MAD and D3 (137 atoms): 273 s on 16 vCPUs (AMD EPYC).", "r²SCAN+rVV10 potentials and edges of a bulk crystal in our DFT code (7 atoms): 8 s on 16 vCPUs (AMD EPYC).", "HSE06 band edges of a bulk crystal in our DFT code (7 atoms): 9 s on 16 vCPUs (AMD EPYC).", "r²SCAN+rVV10 relaxation of a slab in our DFT code (137 atoms): 2,206 s on 16 vCPUs (Intel Xeon).", "r²SCAN+rVV10 single point of a slab in our DFT code (137 atoms): 509 s on 60 vCPUs (Intel Xeon).", "r²SCAN+rVV10 relaxation of a slab in our DFT code, 2 runs (32 to 105 atoms): 33 to 44 s each on 16 vCPUs (AMD EPYC).", "r²SCAN+rVV10 single point of a slab in our DFT code, 2 runs (32 to 105 atoms): 70 to 195 s each on 16 vCPUs (AMD EPYC)."]}